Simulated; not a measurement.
{"material": "P-6m2 MoP(10-10) on Im-3 IrP₃(110)", "family": "metals on semiconductors and insulators", "design": {"substrate": "IrP3", "film": "MoP", "fit": 1}, "method": "One abrupt interface between two stoichiometric slabs in vacuum, at 0 K, with the film strained to the substrate. Indices are on the axes of each space group's standard setting. Each crystal was relaxed beforehand in r²SCAN+rVV10 in VASP. The learned potential PET-MAD ranked its faces and endings, and with D3 chose the arrangement, and but for magnetic metals and some other magnets set the film's thinning and inner displacements and each slab's far face, which DFT holds as they are. r²SCAN+rVV10 in our DFT code (PAW, 480 eV, dipole correction) relaxed up to 6 Å on each side of the interface, and the same atoms of each slab alone, for up to three pairs of endings. The values are those of the pair with the highest work of separation less the cost of its two cuts, which is the potential's less what the bare slabs gain in DFT. Band edges are those of the unstrained bulk crystals in HSE06, plus any spin–orbit shift from r²SCAN in VASP, lined up by the atoms' potentials in each slab's middle, and followed to the interface along any field there.", "check_against_measurements": {"summary": "The barriers were compared with published measurements on 249 pairs, whatever face was measured and with a pair's two barriers related by its measured gap, and were 0.45 eV off for electrons and 0.53 for holes (root mean square), with the largest misses on wide gaps. Their differences between two substrates under one metal beat predicting none, though for electrons only narrowly without the gaps of over 5 eV, but those between two metals on one substrate didn't: they were 0.44 eV off against 0.38, though 70% of those measured at 0.2 eV or more had the right sign. The works were compared with those of 62 pairs, mostly from liquid drops on ceramics or glass and then raised by 28% (the median by which the solid metals' calculated surface energies exceed their liquids' measured surface tensions), and were 0.76 J/m² too high on average, most of all on nitrides, SiC and diamond, and their differences were worse than predicting none (1.04 against 0.54 J/m²). The dipole is unchecked. Where two metals' barriers were calculated to differ by 0.65 eV or more, the measured difference was typically a third of that, so a ranking of metals is the calculation's, and may not hold in real contacts. The 25 electron barriers that were calculated at 0.6 eV or less, with 1.5 eV or more for holes, were 0.5 eV too low on average. About a fifth of the library was added after this comparison: most of its magnets, ordered alloys and semimetals, every crystal of over 24 atoms, and those with Pr, Nd or a noble gas. Eleven electron barriers with those metals, seven of them Cr's, were then 0.77 eV off, or 0.43 without Cr on BN, which was 2.2 eV too low. Three more were stopped unfinished.", "properties": {"electron barrier": {"bar": "missed, with an error in a change of substrate of 0.63 eV, against a bar of 0.40 and 1.31 for predicting no change", "least_change_taken_as_resolved": "0.65 eV"}, "hole barrier": {"bar": "missed, with an error in a change of substrate of 0.80 eV, against a bar of 0.40 and 1.71 for predicting no change", "least_change_taken_as_resolved": "0.8 eV"}}, "failed": {"a barrier's change between two metals on one substrate": "an error of 0.44 eV, against a bar of 0.40 and 0.38 for predicting no change", "work of separation": "an error in a change of 1.04 J/m², against a bar of 0.45 and 0.54 for predicting no change"}}, "known_limit": "Against measurements of liquid metals on crystals with a gap, this method's works of separation did worse than predicting no change. They are those of ideal, clean faces, and can be many times the measured ones, above all on diamond, SiC and nitrides.", "warnings": ["Nothing tests how far the two crystals would react in time, or whether this interface could be grown. Other faces, endings or oxygen contents can give very different values."], "caution": "Some of these results are doubtful; see the notes after them.", "substrate": {"formula": "IrP3", "space_group": "Im-3", "lattice_lengths_A": [8.019, 8.019, 8.019], "face": "(110)", "cells_in_the_ending": 1, "outer_planes_before_relaxing": "Ir, P₂ at 0.8 Å, P at 1.2 Å, P₂ at 2.0 Å (the cut goes through a plane of Ir₂, and leaves it partly filled, with Ir)", "on_the_relaxed_bare_face": "each element's outermost atom lies at a depth of 0.0 Å for Ir and 0.5 Å for P", "hse06_gap_eV": 0.7, "r2scan_rvv10_gap_without_spin_orbit_coupling_eV": 0.28, "spin_orbit_coupling_included": true, "bare_ionisation_energy_eV": 4.07, "bare_electron_affinity_eV": 3.38}, "film": {"formula": "MoP", "space_group": "P-6m2", "lattice_lengths_A": [3.229, 3.229, 3.18], "face": "(10-10)", "cells_in_the_ending": 1, "outer_planes_before_relaxing": "P, Mo at 0.9 Å, P at 2.8 Å", "on_the_relaxed_bare_face": "each element's outermost atom lies at a depth of 0.0 Å for P and 1.1 Å for Mo", "note": "The lattice lengths are the unstrained crystal's, and the bare levels the strained film's.", "bare_work_function_eV": 5.41}, "fit": "9 cells of MoP(10-10) on 2 of IrP₃(110), with [2-423] along [1-1-1], in 91.0 Å² and 218 atoms; the film is strained by +2.3% and −3.8% in the plane and +0.4% along its normal", "values": {"electron_barrier_eV": 0.98, "hole_barrier_eV": -0.28, "work_of_separation_J_per_m2": 1.96, "shortest_distance_across_A": 2.22, "interface_dipole_eV": 1.05}, "standard_errors": {"electron_barrier_eV": 0.28, "hole_barrier_eV": 0.28, "interface_dipole_eV": 0.28}, "definitions": {"electron_barrier_eV": "The substrate's conduction edge less the Fermi level.", "hole_barrier_eV": "The Fermi level less the substrate's valence edge.", "work_of_separation_J_per_m2": "The energy to part the interface into two relaxed slabs, with the film still strained.", "shortest_distance_across_A": "The shortest distance between an atom of the substrate and one of the film.", "interface_dipole_eV": "How far joining raises the film's levels against the substrate's, from where a common vacuum level puts them.", "standard_errors": "Rough allowances for tied endings, a field in a slab, charge in r²SCAN's bands or a semimetal's gap on the k-mesh. They aren't statistical, and leave out the method's own error."}, "search": ["the learned potential PET-MAD, with D3's dispersion, relaxed 32 placings, and has a work of separation of 2.23 J/m² for this one", "IrP₃ ends, before relaxing and in one cell of its face, in Ir, P₂ at 0.8 Å, P at 1.2 Å, P₂ at 2.0 Å (the cut goes through a plane of Ir₂, and leaves it partly filled, with Ir)", "MoP ends, before relaxing and in one cell of its face, in P, Mo at 0.9 Å, P at 2.8 Å"], "other_endings": [], "bonding": "shortest distance across 2.22 Å (P–Ir, the film's atom first); contacts within 1.17 times their covalent radii and 0.7 Å of both atoms' shortest: P–Ir 4.4 per nm² at 2.22–2.29 Å, P–P 3.3 per nm² at 2.27–2.36 Å, Mo–Ir 2.2 per nm² at 2.95 Å", "structure": {"cell_A": [[6.945, 0.0, 0.0], [2.315, 13.096, 0.0], [0.0, 0.0, 50.4]], "symbols": "Ir P P P P P P Ir Ir P P P P P P Ir Ir P P P P P P Ir Ir P P P P P P Ir Ir P P P P P P Ir Ir P P P P P P Ir Ir P P P P P P Ir Ir P P P P P P Ir Ir P P P P P P Ir Ir P P P P P P Ir Ir P P P P P P Ir Ir P P P P P P Ir Ir P P P P P P Ir Ir P P P P P P Ir Ir P P P P P P Ir Ir P P P P P P Ir Mo P Mo P Mo P Mo P Mo P Mo P Mo P Mo P Mo P Mo P Mo P Mo P Mo P Mo P Mo P Mo P Mo P Mo P Mo P Mo P Mo P Mo P Mo P Mo P Mo P Mo P Mo P Mo P Mo P Mo P Mo P Mo P Mo P Mo P Mo P Mo P Mo P Mo P Mo P Mo P Mo P Mo P Mo P Mo P Mo P", "substrate_atoms": 128, "positions_from_the_learned_potential_A": [[3.53, 0.06, 7.32], [2.43, 1.9, 7.86], [4.02, 3.4, 7.93], [7.05, 4.9, 8.25], [4.7, 0.25, 9.14], [5.78, 2.18, 9.13], [5.68, 5.83, 9.79], [3.53, 4.89, 9.89], [1.16, 1.66, 9.85], [1.38, 3.98, 9.93], [4.55, 3.04, 10.8], [3.26, 1.21, 10.74], [6.99, 4.88, 11.49], [6.98, 1.42, 11.91], [3.32, 6.04, 11.92], [5.79, 3.27, 12.73], [3.47, -0.0, 12.73], [4.6, 5.14, 13.51], [1.32, 0.5, 13.51], [4.6, 1.66, 13.95], [6.98, 3.52, 14.73], [1.32, 5.34, 14.73], [3.31, 2.57, 15.52], [1.16, 1.64, 15.56], [3.47, 4.91, 15.56], [5.95, 0.7, 15.6], [6.91, 6.3, 16.39], [5.63, 4.48, 16.39], [4.66, 1.62, 17.18], [2.35, 4.68, 17.61], [1.0, 2.78, 17.61], [3.47, -0.0, 18.4], [5.79, 3.27, 18.4], [2.28, 1.86, 19.18], [3.63, 3.77, 19.18], [6.91, 4.93, 19.62], [4.66, 0.25, 20.4], [5.95, 2.07, 20.4], [5.63, 5.84, 21.19], [3.47, 4.91, 21.23], [1.16, 1.64, 21.23], [1.32, 3.98, 21.27], [4.6, 3.02, 22.06], [3.31, 1.2, 22.06], [6.98, 4.89, 22.85], [6.98, 1.41, 23.28], [3.31, 6.05, 23.28], [5.8, 3.26, 24.07], [3.47, 0.0, 24.06], [4.6, 5.13, 24.87], [1.33, 0.51, 24.89], [4.6, 1.67, 25.26], [7.0, 3.45, 26.06], [1.34, 5.28, 25.97], [3.33, 2.62, 26.84], [1.23, 1.64, 26.96], [3.44, 4.96, 26.9], [5.97, 0.74, 26.94], [7.02, 6.13, 27.64], [5.6, 4.44, 27.73], [4.59, 1.61, 28.39], [1.84, 5.11, 28.75], [1.08, 2.98, 28.93], [5.87, 3.16, 29.62], [1.21, 6.61, 7.32], [7.06, 8.45, 7.86], [8.65, 9.95, 7.93], [4.74, 11.44, 8.25], [2.38, 6.79, 9.14], [3.47, 8.72, 9.13], [3.37, 12.38, 9.79], [8.16, 11.44, 9.89], [5.79, 8.21, 9.85], [6.01, 10.52, 9.93], [2.24, 9.58, 10.8], [7.89, 7.76, 10.74], [4.68, 11.43, 11.49], [4.66, 7.97, 11.91], [7.95, 12.59, 11.92], [3.47, 9.82, 12.73], [8.1, 6.55, 12.73], [2.28, 11.69, 13.51], [5.95, 7.05, 13.51], [2.28, 8.21, 13.95], [4.66, 10.07, 14.73], [5.95, 11.89, 14.73], [7.94, 9.12, 15.52], [5.79, 8.18, 15.56], [8.1, 11.46, 15.56], [3.63, 7.25, 15.6], [4.6, 12.85, 16.39], [3.31, 11.03, 16.39], [2.35, 8.16, 17.18], [6.98, 11.23, 17.61], [5.63, 9.32, 17.61], [8.1, 6.55, 18.4], [3.47, 9.82, 18.4], [6.91, 8.41, 19.18], [8.26, 10.32, 19.18], [4.6, 11.48, 19.62], [2.35, 6.8, 20.4], [3.63, 8.62, 20.4], [3.31, 12.39, 21.19], [8.1, 11.46, 21.23], [5.79, 8.18, 21.23], [5.95, 10.53, 21.27], [2.28, 9.57, 22.06], [7.94, 7.75, 22.06], [4.66, 11.44, 22.85], [4.66, 7.96, 23.28], [7.94, 12.6, 23.28], [3.47, 9.81, 24.07], [8.1, 6.55, 24.05], [2.26, 11.67, 24.89], [5.96, 7.05, 24.86], [2.27, 8.21, 25.28], [4.66, 10.01, 26.05], [5.94, 11.85, 25.99], [7.92, 9.15, 26.85], [5.81, 8.17, 26.93], [8.06, 11.51, 26.91], [3.61, 7.28, 26.97], [4.69, 12.7, 27.69], [3.25, 11.01, 27.71], [2.21, 8.2, 28.48], [6.39, 11.52, 28.78], [5.6, 9.42, 28.88], [3.42, 9.77, 29.58], [7.24, 2.45, 43.08], [6.47, 4.64, 42.33], [5.82, 3.18, 40.44], [5.05, 5.36, 39.49], [7.23, 2.45, 37.64], [6.46, 4.63, 36.69], [5.82, 3.19, 34.82], [5.04, 5.36, 33.87], [4.35, 3.92, 32.06], [6.45, 4.71, 31.15], [1.58, 5.36, 43.08], [7.75, 7.55, 42.33], [7.11, 6.09, 40.44], [6.34, 8.27, 39.49], [1.58, 5.36, 37.64], [7.75, 7.54, 36.69], [7.1, 6.08, 34.82], [6.34, 8.26, 33.93], [5.72, 6.85, 32.07], [7.78, 7.61, 31.0], [4.41, 3.91, 43.08], [3.64, 6.09, 42.33], [2.99, 4.64, 40.44], [2.22, 6.82, 39.49], [4.41, 3.91, 37.64], [3.63, 6.09, 36.69], [2.99, 4.64, 34.82], [2.21, 6.79, 33.86], [1.63, 5.37, 31.97], [3.71, 6.14, 30.94], [2.87, 8.27, 43.08], [2.09, 10.46, 42.33], [8.4, 9.0, 40.44], [7.62, 11.18, 39.49], [2.86, 8.27, 37.64], [2.09, 10.45, 36.69], [8.4, 8.99, 34.84], [7.62, 11.2, 33.94], [6.99, 9.73, 32.16], [2.01, 10.53, 31.13], [5.7, 6.82, 43.08], [4.92, 9.0, 42.33], [4.28, 7.55, 40.44], [3.51, 9.73, 39.49], [5.69, 6.82, 37.64], [4.92, 9.0, 36.69], [4.27, 7.54, 34.83], [3.51, 9.73, 33.9], [2.88, 8.27, 32.11], [5.02, 8.97, 31.06], [4.15, 11.18, 43.08], [1.07, 0.27, 42.33], [2.74, 11.91, 40.44], [6.59, 1.0, 39.49], [4.15, 11.18, 37.64], [1.06, 0.27, 36.69], [2.74, 11.91, 34.85], [6.6, 1.0, 33.92], [8.27, 12.64, 32.12], [1.03, 0.21, 30.93], [6.98, 9.73, 43.08], [6.21, 11.91, 42.33], [5.57, 10.46, 40.44], [4.79, 12.64, 39.49], [6.98, 9.73, 37.64], [6.21, 11.91, 36.69], [5.56, 10.46, 34.85], [4.79, 12.64, 33.9], [4.17, 11.18, 32.1], [6.23, 11.91, 31.04], [3.12, 1.0, 43.08], [2.35, 3.18, 42.33], [1.71, 1.73, 40.44], [0.93, 3.91, 39.49], [3.12, 1.0, 37.64], [2.35, 3.18, 36.69], [1.71, 1.73, 34.84], [0.94, 3.93, 33.85], [7.21, 2.44, 32.12], [2.29, 3.04, 30.95], [8.27, 12.64, 43.08], [5.18, 1.73, 42.33], [4.54, 0.27, 40.44], [3.76, 2.45, 39.49], [8.26, 12.64, 37.64], [5.18, 1.72, 36.69], [4.53, 0.28, 34.85], [3.75, 2.46, 33.87], [3.06, 0.98, 32.07], [5.15, 1.66, 31.19]], "relaxed_positions_A": [[3.53, 0.06, 7.32], [2.43, 1.9, 7.86], [4.02, 3.4, 7.93], [7.05, 4.9, 8.25], [4.7, 0.25, 9.14], [5.78, 2.18, 9.13], [5.68, 5.83, 9.79], [3.53, 4.89, 9.89], [1.16, 1.66, 9.85], [1.38, 3.98, 9.93], [4.55, 3.04, 10.8], [3.26, 1.21, 10.74], [6.99, 4.88, 11.49], [6.98, 1.42, 11.91], [3.32, 6.04, 11.92], [5.79, 3.27, 12.73], [3.47, 0.0, 12.73], [4.6, 5.14, 13.51], [1.32, 0.5, 13.51], [4.6, 1.66, 13.95], [6.98, 3.52, 14.73], [1.32, 5.34, 14.73], [3.31, 2.57, 15.52], [1.16, 1.64, 15.56], [3.47, 4.91, 15.56], [5.95, 0.7, 15.6], [6.91, 6.3, 16.39], [5.63, 4.48, 16.39], [4.66, 1.62, 17.18], [2.35, 4.68, 17.61], [1.0, 2.78, 17.61], [3.47, 0.0, 18.4], [5.79, 3.27, 18.4], [2.28, 1.86, 19.18], [3.63, 3.77, 19.18], [6.91, 4.93, 19.62], [4.66, 0.25, 20.4], [5.95, 2.07, 20.4], [5.63, 5.84, 21.19], [3.47, 4.91, 21.23], [1.16, 1.64, 21.23], [1.32, 3.98, 21.27], [4.6, 3.02, 22.06], [3.31, 1.2, 22.06], [6.98, 4.89, 22.85], [6.98, 1.41, 23.28], [3.31, 6.05, 23.28], [5.79, 3.27, 24.06], [3.47, -0.0, 24.06], [4.59, 5.13, 24.88], [1.32, 0.5, 24.89], [4.59, 1.67, 25.28], [6.99, 3.46, 26.07], [1.33, 5.29, 26.0], [3.32, 2.62, 26.85], [1.22, 1.64, 26.96], [3.45, 4.96, 26.9], [5.94, 0.75, 26.95], [7.03, 6.13, 27.68], [5.61, 4.44, 27.72], [4.55, 1.61, 28.44], [1.86, 5.06, 28.85], [1.08, 2.95, 28.96], [5.85, 3.17, 29.63], [1.21, 6.61, 7.32], [7.06, 8.45, 7.86], [8.65, 9.95, 7.93], [4.74, 11.44, 8.25], [2.38, 6.79, 9.14], [3.47, 8.72, 9.13], [3.37, 12.38, 9.79], [8.16, 11.44, 9.89], [5.79, 8.21, 9.85], [6.01, 10.52, 9.93], [2.24, 9.58, 10.8], [7.89, 7.76, 10.74], [4.68, 11.43, 11.49], [4.66, 7.97, 11.91], [7.95, 12.59, 11.92], [3.47, 9.82, 12.73], [8.1, 6.55, 12.73], [2.28, 11.69, 13.51], [5.95, 7.05, 13.51], [2.28, 8.21, 13.95], [4.66, 10.07, 14.73], [5.95, 11.89, 14.73], [7.94, 9.12, 15.52], [5.79, 8.18, 15.56], [8.1, 11.46, 15.56], [3.63, 7.25, 15.6], [4.6, 12.85, 16.39], [3.31, 11.03, 16.39], [2.35, 8.16, 17.18], [6.98, 11.23, 17.61], [5.63, 9.32, 17.61], [8.1, 6.55, 18.4], [3.47, 9.82, 18.4], [6.91, 8.41, 19.18], [8.26, 10.32, 19.18], [4.6, 11.48, 19.62], [2.35, 6.8, 20.4], [3.63, 8.62, 20.4], [3.31, 12.39, 21.19], [8.1, 11.46, 21.23], [5.79, 8.18, 21.23], [5.95, 10.53, 21.27], [2.28, 9.57, 22.06], [7.94, 7.75, 22.06], [4.66, 11.44, 22.85], [4.66, 7.96, 23.28], [7.94, 12.6, 23.28], [3.47, 9.82, 24.07], [8.1, 6.55, 24.06], [2.28, 11.68, 24.89], [5.95, 7.05, 24.88], [2.28, 8.21, 25.3], [4.68, 10.01, 26.07], [5.97, 11.85, 26.01], [7.95, 9.15, 26.89], [5.83, 8.17, 26.94], [8.09, 11.51, 26.91], [3.62, 7.29, 26.98], [4.74, 12.71, 27.72], [3.31, 11.01, 27.72], [2.26, 8.19, 28.54], [6.45, 11.5, 28.81], [5.73, 9.41, 28.96], [3.49, 9.76, 29.61], [7.26, 2.45, 43.14], [6.49, 4.63, 42.4], [5.84, 3.18, 40.5], [5.07, 5.36, 39.56], [7.26, 2.45, 37.7], [6.48, 4.63, 36.75], [5.84, 3.18, 34.87], [5.05, 5.36, 33.93], [4.39, 3.9, 32.08], [6.48, 4.67, 31.19], [1.6, 5.36, 43.14], [7.77, 7.54, 42.4], [7.13, 6.09, 40.5], [6.36, 8.27, 39.56], [1.6, 5.36, 37.7], [7.77, 7.54, 36.75], [7.12, 6.08, 34.89], [6.36, 8.26, 33.97], [5.75, 6.84, 32.12], [7.79, 7.57, 31.0], [4.43, 3.9, 43.14], [3.66, 6.09, 42.4], [3.01, 4.63, 40.5], [2.24, 6.81, 39.56], [4.43, 3.9, 37.7], [3.65, 6.08, 36.75], [3.0, 4.64, 34.88], [2.23, 6.77, 33.88], [1.68, 5.35, 31.92], [3.78, 6.19, 30.88], [2.89, 8.27, 43.14], [2.12, 10.45, 42.4], [8.42, 9.0, 40.5], [7.64, 11.18, 39.56], [2.88, 8.27, 37.7], [2.11, 10.45, 36.75], [8.42, 8.98, 34.89], [7.64, 11.17, 33.96], [7.02, 9.72, 32.14], [2.07, 10.52, 31.15], [5.72, 6.81, 43.14], [4.94, 9.0, 42.4], [4.3, 7.54, 40.5], [3.53, 9.72, 39.56], [5.71, 6.81, 37.7], [4.94, 9.0, 36.75], [4.29, 7.54, 34.88], [3.53, 9.73, 33.95], [2.9, 8.28, 32.14], [4.98, 8.95, 31.15], [4.17, 11.18, 43.14], [1.09, 0.27, 42.4], [2.76, 11.91, 40.5], [6.61, 0.99, 39.56], [4.17, 11.18, 37.7], [1.08, 0.26, 36.75], [2.76, 11.91, 34.9], [6.63, 1.0, 33.97], [8.3, 12.64, 32.14], [1.04, 0.19, 30.91], [7.0, 9.72, 43.14], [6.23, 11.91, 42.4], [5.59, 10.45, 40.5], [4.81, 12.63, 39.56], [7.0, 9.72, 37.7], [6.23, 11.91, 36.75], [5.58, 10.45, 34.91], [4.82, 12.64, 33.94], [4.19, 11.17, 32.13], [6.25, 11.92, 31.03], [3.14, 0.99, 43.14], [2.37, 3.18, 42.4], [1.73, 1.72, 40.5], [0.96, 3.9, 39.56], [3.14, 0.99, 37.7], [2.37, 3.17, 36.75], [1.73, 1.72, 34.9], [0.96, 3.92, 33.88], [7.24, 2.44, 32.13], [2.34, 3.06, 30.91], [8.29, 12.64, 43.14], [5.2, 1.72, 42.4], [4.56, 0.27, 40.5], [3.78, 2.45, 39.56], [8.28, 12.63, 37.7], [5.2, 1.72, 36.75], [4.56, 0.27, 34.89], [3.77, 2.46, 33.91], [3.07, 0.97, 32.08], [5.17, 1.67, 31.22]], "largest_force_eV_per_A": 0.06}, "notes_on_the_results": {"warnings": ["Alone, the slab of IrP₃ has states deep in its gap, as a face that isn't fully reconstructed does. Its bare levels, the dipole and the work may therefore be far from a real surface's, and so may the line-up where the crystals hardly bond.", "The Fermi level has reached r²SCAN's own valence band, whose carriers hold it back, so the barriers are less sure. The edges are read just behind the relaxed atoms.", "A negative barrier's size isn't reliable, since the edges were corrected after the charge had settled, and the k-mesh misses the band's extremum. It means that there is little or no barrier, and that the other is about the gap."]}, "run_times": ["structure search with the learned potential PET-MAD and D3 (218 atoms): 683 s on 16 vCPUs (AMD EPYC).", "r²SCAN+rVV10 potentials and edges of a bulk crystal in our DFT code (16 atoms): 5 s on 16 vCPUs (AMD EPYC).", "HSE06 band edges of a bulk crystal in our DFT code (16 atoms): 12 s on 16 vCPUs (AMD EPYC).", "r²SCAN+rVV10 relaxation of a slab in our DFT code, 3 runs (90 to 218 atoms): 52 to 812 s each on 16 vCPUs (AMD EPYC, Intel Xeon).", "r²SCAN+rVV10 single point of a slab in our DFT code (218 atoms): 585 s on 60 vCPUs (Intel Xeon).", "r²SCAN+rVV10 single point of a slab in our DFT code, 2 runs (90 to 128 atoms): 68 to 200 s each on 16 vCPUs (AMD EPYC)."]}